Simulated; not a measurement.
{"reaction": "MoOF4 + SiF(OH)(OSiH3)2 → Mo(OSiF(OSiH3)2)(OH)F4", "site": "SiF(OH)(OSiH3)2 stands for a silanol beside a fluoride. The surface is silica.", "what": "Addition across Mo=O. It breaks H–O, and makes Mo–O and H–O.", "about": "In area-selective deposition, unwanted growth often starts at a few sites or flaws of the surface that should stay bare. This is one first reaction at such a site, of a precursor, a fragment of one, an inhibitor, a co-reactant or a by-product. The second reactant is a small molecule that stands for one site of a surface, and its other groups only cap the bonds that would go on into the solid. It's free in the gas, so it lacks the solid's stiffness, crowding and neighbouring sites, and a cap that bends round and binds can set a value or a trend. Each molecule is taken as a monomer, though some dimerise, as many of Al's do. The entropies and rates are those of two free molecules, so they don't give a chance of sticking to a surface. The reaction was listed by rule, so the same pair may react faster in another way, and its molecules may never have been made. A complex may be held by a cap, and needn't be the lowest. Formulas show which atoms were joined at the start, and no multiple bonds.", "method": {"program": "PySCF 2.15.1, in Gaussian basis sets with density fitting. Elements beyond Kr have scalar-relativistic core potentials, and lighter ones no relativity.", "search": "The learned potential OrbMol-v2 searched each molecule's shapes, conformers and spins. It sought the path from random guesses with the bonds half made, and by drawing the free molecules together, and followed each saddle down on both sides. Isomers of one complex are taken to interconvert freely.", "structures": "The lowest few forms of each molecule and the lowest path's saddles were relaxed in ωB97X-D3(BJ), in def2-TZVP with def2-SVP on C and H. So were that path's intermediates, and the reactants' complex and the deepest one where the potential binds them by over 34 kJ/mol, in one whole spin. That functional also gave the harmonic vibrations (by finite differences), the dipoles, the Mayer bond orders and the Hirshfeld charges, whose free atoms are spherical, spin-restricted Hartree–Fock ones.", "energies": "Single points on those structures in def2-TZVPD, with no counterpoise correction. ωB97M-V is the main method, and each molecule has the spin that is lowest in it. Open shells are unrestricted, and so is a singlet saddle, pair's complex or molecule with a partly filled d shell, where ωB97X-D3(BJ) finds that lower. Those states were tested for stability only in that functional, from which the others start. The d⁰ molecules of Cr, Ru and Os were tested too, unless a doubt says otherwise, but are taken as open shells only where all four functionals prefer that by 8 kJ/mol or more, since exact exchange favours it. Other singlet molecules are restricted and untested. r²SCAN has no exact exchange, and usually puts barriers too low. Spin–orbit coupling is left out, but for the levels of free O, OH and halogen atoms, which are from separate first-order PBE0 runs in our DFT code.", "thermal_terms": "Ideal gases at 1 bar, of rigid rotors with unscaled harmonic vibrations, each in one conformer. The entropy of modes under about 100 cm⁻¹ is damped by Grimme's formula. All the methods share these terms.", "rates": "Transition-state theory from the free reactants over each saddle, with Eckart's tunnelling. That is in series with their meeting, as hard spheres 5 Å across, and with the products' parting, by detailed balance with such a meeting (or for a single product, with its falling apart at kT/h). They're forward rates, in the limit of high pressure, with any complex in a steady state. An error of 10 kJ/mol changes one eightfold at 300 °C. The shared entropies' error can be tenfold too, and isn't in the spread."}, "known_errors": ["Against measurements on small molecules, ωB97M-V missed three of our five marks. Its reaction enthalpies are off by 7 kJ/mol on average (8%) in 27 cases with no transition metal, which passed, and by 20 (24%) in 14 with one, which missed. Its 16 rates of abstraction are off threefold on average, which passed. Its 12 other rates are off twentyfold, and their changes between like cases by 106%, which missed. The worst are its only two of transition metals: Ti(NMe2)4 with NH3 is ten million times too slow, for no known reason, and Fe(CO)4 with H2, which changes spin, 20,000 times too fast. Its 20 activation energies are off by 7 kJ/mol (42%), which missed. In that order CCSD(T), which lacks that Ti case, is off by 6%, 16%, elevenfold, eightfold and 21%. Four more cases have no calculated rate. Nearly all the rates are of silanes and germanes, and none is of Mo, W, Ru, Rh or Ir, nor of an exchange between centres, a silylation, an addition to an oxo or a transfer of O.", "In 47 random cases with a rate, most of them small, a separate search from other random starts gave one over ten times higher in 1 (2%), by 300,000 times, and over ten times lower in 2.", "DFT refines only the potential's lowest saddle for a stage, unless that fails. ", "No site's model was checked against a measurement on a surface. So a small difference between two sites may be chance."], "molecules": {"MoOF4": {"spin": "singlet", "charges_e": ["Mo +1.13"], "dipole_D": 0.24, "symmetry_number": 4}, "SiF(OH)(OSiH3)2": {"spin": "singlet", "reacting_bonds": ["H–O 0.96 Å, order 0.93"], "dipole_D": 1.27, "symmetry_number": 1}, "Mo(OSiF(OSiH3)2)(OH)F4": {"spin": "singlet", "reacting_bonds": ["Mo–O 1.80 Å, order 1.12", "H–O 0.97 Å, order 0.93"], "charges_e": ["Mo +1.10"], "dipole_D": 3.8, "symmetry_number": 1}}, "the_parted_bond_in_the_product": "H–O 3.41 Å, order 0.00", "reaction_enthalpy_at_298_K_kJ_mol": {"ωB97M-V": 23.7, "PW6B95-D3(BJ)": 11.4, "PBE0-D3(BJ)": 16.3, "r²SCAN-D4": -0.6, "range": "24.3 kJ/mol, 187% of their mean size", "signs": "too near zero to tell"}, "of_which_zero_point_kJ_mol": 7.4, "reaction_entropy_at_298_K_J_mol_K": -204.5, "ωB97M-V_reaction_free_energy_at_1_bar_kJ_mol": {"100 °C": 100.1, "200 °C": 120.3, "300 °C": 140.3, "400 °C": 160.1}, "paths": [{"whole_spin": "singlet", "tries": 200, "path": "The lowest found. A lower one may exist.", "stages": [{"saddle_between": "the reactants' complex and the product, by descents on the potential, whose saddle is like this one", "imaginary_mode_cm-1": "1377i", "enthalpy_over_the_free_reactants_at_298_K_kJ_mol": {"ωB97M-V": 86.9, "PW6B95-D3(BJ)": 79.4, "PBE0-D3(BJ)": 79.5, "r²SCAN-D4": 59.8, "range": "27.1 kJ/mol, 35% of their mean size", "signs": "agree"}, "of_which_zero_point_kJ_mol": -5.1, "entropy_at_298_K_J_mol_K": -207.4, "parting": ["H–O 1.31 Å, order 0.31"], "forming": ["Mo–O 2.05 Å, order 0.65", "H–O 1.15 Å, order 0.56"], "charge_on_the_first_reactants_atoms_e": 0.07, "structure_Å": "Mo 0.00 0.00 0.00; F -0.35 -1.37 -1.16; F 1.51 0.28 -1.05; F 0.33 -1.28 1.25; F 0.79 1.16 1.18; O -1.66 0.43 0.34; O -0.62 1.51 -1.25; H -1.63 1.24 -0.47; Si 0.17 2.63 -2.17; F -0.92 3.73 -2.51; O 0.70 1.98 -3.53; Si 1.15 0.58 -4.27; H 2.58 0.30 -3.98; H 0.97 0.77 -5.73; H 0.30 -0.53 -3.79; O 1.34 3.32 -1.31; Si 2.97 3.22 -1.07; H 3.51 4.59 -1.06; H 3.58 2.44 -2.18; H 3.23 2.55 0.22"}]}], "rates": {"°C": [100, 200, 300, 400], "log10_rate_constant_cm3_per_molecule_and_s": {"ωB97M-V": [-28.8, -26.4, -24.7, -23.5], "PW6B95-D3(BJ)": [-27.8, -25.5, -24.0, -22.9], "PBE0-D3(BJ)": [-27.8, -25.6, -24.0, -22.9], "r²SCAN-D4": [-25.1, -23.4, -22.2, -21.4], "range": [3.7, 3.0, 2.5, 2.1]}, "ωB97M-V_log10_chance_per_collision": [-19.2, -16.8, -15.2, -14.0], "ωB97M-V_limited_at_300_°C_by": "a saddle", "ωB97M-V_tunnelling_factor_at_the_highest_saddle": [4.2, 2.3, 1.7, 1.5]}, "run_times": ["search over shapes, conformers and spins, with the learned potential OrbMol-v2, 3 runs (6 to 20 atoms): 22 to 114 s each on 4 vCPUs (AMD EPYC, Intel Xeon).", "ωB97X-D3(BJ) relaxations and vibrations, and single points in four functionals, in PySCF, 2 runs (6 to 14 atoms): 175 to 922 s each on 8 vCPUs (AMD EPYC).", "ωB97X-D3(BJ) relaxations and vibrations, and single points in four functionals, in PySCF (20 atoms): 4,006 s on 32 vCPUs (Intel Xeon).", "search for a reaction's path, with the learned potential OrbMol-v2, 2 runs (20 atoms): 312 to 630 s each on 16 vCPUs (AMD EPYC, Intel Xeon).", "ωB97X-D3(BJ) saddle search and vibrations, and single points in four functionals, in PySCF (20 atoms): 1,875 s on 32 vCPUs (AMD EPYC)."]}